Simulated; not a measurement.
{"formula": "SrBi2HfO6", "space_group": "R3", "property": "infrared spectrum", "method": {"name": "r²SCAN, from the harmonic vibrations at Γ and the Born charges", "program": "dft", "known_error": "In our tests of r²SCAN on 200 measured infrared and Raman lines of 41 crystals, half of the frequencies were within 1.6% and nine in ten within 7%, soft ones worst, but no intensity was compared with a measurement."}, "notes": ["By symmetry, the optical modes are 9A + 9E, seen in both Raman and infrared spectra.", "Only a few kinds of bond are examined in naming a mode's motion, so it may also stretch others.", "The lines are at their harmonic, transverse frequencies. Stability away from Γ wasn't calculated. Intensities are areas, averaged over directions and for a mole of the formula as it's written. A relative one has the largest as 100. Brackets give the direction of the field that is absorbed. Only the main shares of the kinetic energy are given.", "r²SCAN can greatly overstate the polar distortion of a salt of Pb or Bi, and the frequencies and the static permittivity may then be well off.", "The values leave out spin–orbit coupling.", "The remaining notes are on the crystal's structure and ground state.", "With spin–orbit coupling a gap in r²SCAN is usually too narrow, so it needn't be nearer the real one than the gap without."], "caution": "Some of these results are doubtful; see the notes after them.", "values": {"infrared_active_lines": 18, "strongest_line_cm-1": 226, "its_intensity_km_per_mol": 1886, "total_intensity_km_per_mol": 10287, "highest_polar_longitudinal_frequency_cm-1": 634, "lines": [{"frequency_cm-1": 71, "symmetry": "E (⊥ c)", "relative_intensity": 24, "raman_active": true, "kinetic_energy": "Bi 74%"}, {"frequency_cm-1": 97, "symmetry": "A (∥ c)", "relative_intensity": 1, "raman_active": true, "kinetic_energy": "Bi 66%, Hf 22%"}, {"frequency_cm-1": 127, "symmetry": "A (∥ c)", "relative_intensity": 17, "raman_active": true, "kinetic_energy": "Bi 37%, O 25%, Sr 25%"}, {"frequency_cm-1": 127, "symmetry": "E (⊥ c)", "relative_intensity": 26, "raman_active": true, "kinetic_energy": "Bi 55%, Hf 23%"}, {"frequency_cm-1": 168, "symmetry": "A (∥ c)", "relative_intensity": 31, "raman_active": true, "kinetic_energy": "Sr 49%, O 32%, Bi 17%"}, {"frequency_cm-1": 174, "symmetry": "E (⊥ c)", "relative_intensity": 17, "raman_active": true, "kinetic_energy": "Sr 70%"}, {"frequency_cm-1": 207, "symmetry": "A (∥ c)", "relative_intensity": 10, "raman_active": true, "kinetic_energy": "O 58%, Hf 21%, Bi 17%"}, {"frequency_cm-1": 226, "symmetry": "E (⊥ c)", "relative_intensity": 100, "raman_active": true, "kinetic_energy": "O 84%, Hf 15%"}, {"frequency_cm-1": 246, "symmetry": "A (∥ c)", "relative_intensity": 0, "raman_active": true, "kinetic_energy": "O 91%"}, {"frequency_cm-1": 264, "symmetry": "E (⊥ c)", "relative_intensity": 77, "raman_active": true, "kinetic_energy": "O 90%"}, {"frequency_cm-1": 303, "symmetry": "A (∥ c)", "relative_intensity": 83, "raman_active": true, "kinetic_energy": "O 84%"}, {"frequency_cm-1": 314, "symmetry": "E (⊥ c)", "relative_intensity": 45, "raman_active": true, "kinetic_energy": "O 96%"}, {"frequency_cm-1": 385, "symmetry": "E (⊥ c)", "relative_intensity": 34, "raman_active": true, "kinetic_energy": "O 99%"}, {"frequency_cm-1": 437, "symmetry": "E (⊥ c)", "relative_intensity": 13, "raman_active": true, "kinetic_energy": "O 97%", "motion": "stretches Hf–O"}, {"frequency_cm-1": 438, "symmetry": "A (∥ c)", "relative_intensity": 14, "raman_active": true, "kinetic_energy": "O 99%", "motion": "stretches Hf–O"}, {"frequency_cm-1": 472, "symmetry": "E (⊥ c)", "relative_intensity": 50, "raman_active": true, "kinetic_energy": "O 96%", "motion": "stretches Hf–O"}, {"frequency_cm-1": 541, "symmetry": "A (∥ c)", "relative_intensity": 1, "raman_active": true, "kinetic_energy": "O 99%"}, {"frequency_cm-1": 631, "symmetry": "A (∥ c)", "relative_intensity": 1, "raman_active": true, "kinetic_energy": "O 100%", "motion": "stretches Hf–O"}]}, "structure": {"cell": {"a": 6.015, "c": 15.066}, "sites": [["Bi", "3a", 0, 0, 0], ["Bi", "3a", 0, 0, 0.4995], ["Sr", "3a", 0, 0, 0.7211], ["Hf", "3a", 0, 0, 0.2084], ["O", "9b", 0.0742, 0.4116, 0.7722], ["O", "9b", 0.0733, 0.7348, 0.2654]], "relaxed_in": "r²SCAN", "starting_structure": "a guess, made by putting other elements into a known structure and scaling its cell"}, "ground_state": {"method": "r²SCAN", "program": "dft", "energy_above_hull_meV_per_atom": 103, "magnetic_order": "none"}, "notes_on_the_results": {"notes": ["The second strongest line, at 303 cm⁻¹, is 83% as strong as the strongest, so a small error could make them change places.", "The Born charges, as means over directions and each element's atoms, are 4.50 for Bi, 2.62 for Sr, 4.62 for Hf and −2.71 for O. A line's dipole needn't follow from the mean Born charges, since their principal values run from −3.98 to −1.35 for O.", "In this method a strain lowers the structure's energy, so it is mechanically unstable, and these values are for it undistorted.", "The remaining notes are on the crystal's structure and ground state.", "The crystal's relaxation moved far from the starting structure.", "Without spin–orbit coupling, a wide gap in r²SCAN of an oxide of Bi is typically within about 10% of the measured edge of absorption."]}, "run_times": {"this_property": ["r²SCAN DFPT Γ-point phonons, permittivity and Born charges with their ground state (10 atoms, 4×4×4 k-mesh, further k-points of its own for the field's response): 13 s on 16 vCPUs (AMD EPYC)."]}}